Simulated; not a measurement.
{"property": "how strain changes a point defect's energies", "host": "cuprite Cu2O", "formula": "Cu2O", "defect": "Zn on a site of Cu paired with a vacancy of O", "symbol": "Zn_Cu–v_O", "method": "Plane-wave PAW DFT, in a supercell of 120 sites with one k-point away from Γ, Gaussian smearing of 0.01 eV and no symmetry, at 0 K and without vibrations, dispersion or spin–orbit coupling. Each charge starts from its own lowest site, structure and spin, which a search of many sites, rebonded shapes and random moves had found in r²SCAN and HSE06, without strain and with an older build. HSE06 relaxed the atoms to 0.005 eV/Å without strain, and to 0.01 at each strain of the series. DD-r²SCAN and r²SCAN each moved the atoms again, without strain. Each method has its own lattice and elastic constants, and its cutoff's middle is 510 eV in HSE06, 570 eV in DD-r²SCAN and 570 eV in r²SCAN. DD-r²SCAN is a dielectric-dependent global hybrid on r²SCAN, whose 12.1% of exact exchange is the inverse of r²SCAN's optical permittivity. Each relaxed cell was searched for lower electronic states, with an open shell's net spin held. A strained one starts from the unstrained structure and magnetic order, so another form may come lower under strain. Dipoles come from the stress less the perfect supercell's, averaged over the defect's own symmetry. Charged formation energies have Kumagai and Oba's correction, with r²SCAN's static permittivity and its slope in the strain. Their dipoles take the band edge's own slope, in place of the program's estimated offset.", "known_error": "Against measurements, and as a share of their mean size, HSE06 missed the volumes of 12 dopants in Si, Ge, GaAs and diamond by 20% on average, the pressure shifts of 16 levels in Si, Ge, GaAs and InP by 19%, and the traceless dipoles of 6 defects in Si and diamond by 26%, with every clear sign right. Most of those levels' shifts are largely the band's own. No other host was checked, and so no oxide or nitride.", "definitions": "Strain and stress are positive in tension. The conventional cell's a lies along x and its b in the plane of x and y, and tensors are listed as xx, yy, zz, yz, xz and xy. The elastic dipole is minus the formation energy's slope in the strain, with the atoms' chemical potentials fixed. The relaxation volume is that energy's slope in the pressure, where 1 Å³ is 6.24 meV/GPa. It's the crystal's change of volume at a fixed number of sites. An atom's listed neighbours are only its nearest, and may leave out bonds that are over about a tenth longer. So these volumes and the series leave out the new site that a vacancy's atom may take elsewhere, which its formation volume and enthalpy would include. A charged defect's values depend on where its electrons go, and have the Fermi level tied to the valence band's top unless they name the conduction band. Where a strain splits either edge, dipoles and slopes take its mean, while the series takes the highest valence state and the lowest conduction one. Under biaxial strain the crystal is a film on the named plane with a free face, and under uniaxial stress a bar along the named direction with free sides, both by linear elasticity. Slopes are for the printed orientation under each equivalent plane or direction. The series takes at each sign the one that lowers the energy most, as if the defect could turn. Each charge is oriented and turned by itself, so the difference of two charges' printed slopes needn't be a level's. The values hold only for the printed form and its copies under the host's symmetry. Any form on an unlike site or along an unlike bond wasn't strained, though it can lie close in energy and have slopes of the other sign.", "notes": ["All the methods share a supercell and k-point that needn't have the host's symmetry. Where an unpaired electron has nearly equal orbitals to choose from, that can pick one or turn the dipole."], "host_crystal": {"space_group": "Pn-3m", "a_b_c_Å": {"HSE06": [4.282, 4.282, 4.282], "DD-r²SCAN": [4.249, 4.249, 4.249], "r²SCAN": [4.247, 4.247, 4.247]}, "volume_per_atom_Å3": {"HSE06": 13.08, "DD-r²SCAN": 12.78, "r²SCAN": 12.77}, "bulk_modulus_GPa": {"HSE06": 114, "DD-r²SCAN": 126, "r²SCAN": 128}, "elastic_constants_in_HSE06_GPa": {"C11": 127, "C12": 108, "C44": 13}, "band_gap_eV": {"HSE06": 1.97, "DD-r²SCAN": 1.83, "r²SCAN": 0.79}, "gap_under_pressure_meV_per_GPa": {"HSE06": 23.9, "DD-r²SCAN": 20.7, "r²SCAN": 18.2}, "dipole_to_add_per_unit_charge_for_the_conduction_band_in_HSE06_eV": [2.7, 2.7, 2.7, 0.0, 0.0, 0.0]}, "states": [{"charge": 1, "net_spin_μB": 0, "structure_in_HSE06": {"point_group_within_0.1_Å": "3m", "in_words": "One Zn has 1 O at 1.93 Å and 3 Cu at 2.53 Å, and lies 0.35 Å from a site of Cu, which in the perfect crystal has 2 neighbours at a mean 1.85 Å. A site of O, which in the perfect crystal has 4 neighbours at a mean 1.85 Å, is empty, with 1 Zn at 1.50 Å and 3 Cu at 1.56 Å from its middle.", "nearest_atoms_Å": ["Zn 0.43 0.43 0.43", "Cu 0.42 -1.35 -1.36", "Cu -1.36 -1.35 0.42", "Cu -1.36 0.42 -1.36", "O 1.55 1.55 1.54"]}, "Bader_charges_and_volumes_in_HSE06": "Zn +0.66 e and 14.1 Å³; the perfect host's Cu +0.58 e and 14.2 Å³; the perfect host's O -1.16 e and 10.9 Å³", "elastic_dipole_eV": {"HSE06": [-11.3, -11.3, -11.3, 0.0, 0.0, 0.0], "DD-r²SCAN": [-13.3, -13.3, -13.3, 0.0, 0.0, 0.0], "r²SCAN": [-13.9, -13.9, -13.9, 0.0, 0.0, 0.0]}, "relaxation_volume_Å3": {"HSE06": -15.9, "DD-r²SCAN": -16.8, "r²SCAN": -17.4}, "relaxation_volume_with_the_Fermi_level_at_the_conduction_band_Å3": {"HSE06": -12.1, "DD-r²SCAN": -13.5, "r²SCAN": -14.5}, "slopes_of_the_formation_energy": {"meV_per_%_of_biaxial_strain": {"(0 0 1), (0 1 0), (1 0 0)": {"HSE06": 34, "DD-r²SCAN": 33, "r²SCAN": 35}}, "meV_per_%_of_strain_under_uniaxial_stress": {"[1 1 0], [1 0 1], [1 0 -1], [1 -1 0], [0 1 1], [0 1 -1]": {"HSE06": 11, "DD-r²SCAN": 9, "r²SCAN": 7}}}}, {"charge": 0, "net_spin_μB": 1, "structure_in_HSE06": {"point_group_within_0.04_Å": "1", "in_words": "One Zn has 1 O at 2.01 Å and 3 Cu at 2.54 to 2.73 Å, and lies 0.36 Å from a site of Cu, which in the perfect crystal has 2 neighbours at a mean 1.85 Å. A site of O, which in the perfect crystal has 4 neighbours at a mean 1.85 Å, is empty, with 1 Zn at 1.52 Å and 3 Cu at 1.56 to 1.60 Å from its middle. The host's other largest moves are Cu by 0.35 Å, Cu by 0.35 Å and Cu by 0.34 Å. The largest moments, in μB, are 0.13 on Zn.", "nearest_atoms_Å": ["Zn 0.43 0.49 0.39", "Cu -1.41 0.26 -1.35", "Cu 0.31 -1.50 -1.36", "Cu -1.43 -1.51 0.35", "O 1.59 1.55 1.64"]}, "Bader_charges_and_volumes_in_HSE06": "Zn +0.51 e and 15.6 Å³", "elastic_dipole_eV": {"HSE06": [-9.9, -9.8, -9.9, 0.3, 0.2, 0.4], "DD-r²SCAN": [-11.9, -11.9, -11.8, 0.2, 0.1, 0.4], "r²SCAN": [-12.3, -12.5, -12.3, 0.2, 0.1, 0.2]}, "relaxation_volume_Å3": {"HSE06": -13.9, "DD-r²SCAN": -15.1, "r²SCAN": -15.5}, "slopes_of_the_formation_energy": {"meV_per_%_of_biaxial_strain": {"(0 0 1)": {"HSE06": 28, "DD-r²SCAN": 31, "r²SCAN": 32}, "(0 1 0), (1 0 0)": {"HSE06": 30, "DD-r²SCAN": 29, "r²SCAN": 30}}, "meV_per_%_of_strain_under_uniaxial_stress": {"[1 1 0], [0 1 1]": {"HSE06": 5, "DD-r²SCAN": 4, "r²SCAN": 4}, "[1 0 1]": {"HSE06": 8, "DD-r²SCAN": 7, "r²SCAN": 5}, "[1 0 -1]": {"HSE06": 13, "DD-r²SCAN": 10, "r²SCAN": 7}, "[1 -1 0], [0 1 -1]": {"HSE06": 15, "DD-r²SCAN": 13, "r²SCAN": 10}}}}, {"charge": -1, "net_spin_μB": 0, "structure_in_HSE06": {"point_group_within_0.1_Å": "1", "in_words": "One Zn has 1 O at 2.08 Å, 1 Cu at 2.53 Å and 1 Cu at 2.74 Å, and lies 0.37 Å from a site of Cu, which in the perfect crystal has 2 neighbours at a mean 1.85 Å. A site of O, which in the perfect crystal has 4 neighbours at a mean 1.85 Å, is empty, with 3 Cu at 1.48 to 1.70 Å and 1 Zn at 1.67 Å from its middle. The host's other largest moves are Cu by 0.41 Å, Cu by 0.40 Å and Cu by 0.38 Å.", "nearest_atoms_Å": ["Zn 0.47 0.59 0.37", "Cu -1.40 0.13 -1.27", "Cu 0.21 -1.68 -1.33", "Cu -1.52 -1.73 0.32", "O 1.67 1.55 1.77", "Cu 0.61 2.63 -1.45"]}, "Bader_charges_and_volumes_in_HSE06": "Zn +0.34 e and 17.0 Å³", "elastic_dipole_eV": {"HSE06": [-8.2, -7.8, -8.4, 0.6, 0.3, 1.1], "DD-r²SCAN": [-10.8, -10.6, -10.9, 0.0, 0.0, 1.2], "r²SCAN": [-11.3, -11.2, -11.0, 0.1, 0.0, 0.5]}, "relaxation_volume_Å3": {"HSE06": -11.4, "DD-r²SCAN": -13.6, "r²SCAN": -14.0}, "relaxation_volume_with_the_Fermi_level_at_the_conduction_band_Å3": {"HSE06": -15.3, "DD-r²SCAN": -16.9, "r²SCAN": -16.9}, "slopes_of_the_formation_energy": {"meV_per_%_of_biaxial_strain": {"(0 0 1)": {"HSE06": 17, "DD-r²SCAN": 24, "r²SCAN": 32}, "(0 1 0)": {"HSE06": 35, "DD-r²SCAN": 32, "r²SCAN": 27}, "(1 0 0)": {"HSE06": 22, "DD-r²SCAN": 26, "r²SCAN": 25}}, "meV_per_%_of_strain_under_uniaxial_stress": {"[1 1 0]": {"HSE06": -9, "DD-r²SCAN": -11, "r²SCAN": -1}, "[1 0 1]": {"HSE06": 7, "DD-r²SCAN": 9, "r²SCAN": 5}, "[1 0 -1]": {"HSE06": 16, "DD-r²SCAN": 9, "r²SCAN": 6}, "[1 -1 0]": {"HSE06": 20, "DD-r²SCAN": 24, "r²SCAN": 14}, "[0 1 1]": {"HSE06": 0, "DD-r²SCAN": 7, "r²SCAN": 3}, "[0 1 -1]": {"HSE06": 15, "DD-r²SCAN": 8, "r²SCAN": 7}}}}], "levels": [{"transition": "(+1/0)", "above_the_valence_band_eV": {"HSE06": 1.38, "DD-r²SCAN": 1.23, "r²SCAN": 0.63}, "growth_of_its_distance_from_the_valence_band_meV_per_GPa": {"HSE06": 13, "DD-r²SCAN": 11, "r²SCAN": 12}, "growth_of_its_distance_from_the_conduction_band_meV_per_GPa": {"HSE06": 11, "DD-r²SCAN": 10, "r²SCAN": 6}}, {"transition": "(0/-1)", "notes": ["In r²SCAN it lies outside the gap."], "above_the_valence_band_eV": {"HSE06": 1.87, "DD-r²SCAN": 1.71, "r²SCAN": 1.0}, "growth_of_its_distance_from_the_valence_band_meV_per_GPa": {"HSE06": 15, "DD-r²SCAN": 9, "r²SCAN": 9}, "growth_of_its_distance_from_the_conduction_band_meV_per_GPa": {"HSE06": 9, "DD-r²SCAN": 12, "r²SCAN": 9}}], "agreement_of_the_methods": "Each of the defect's volumes and slopes has 3 methods. Of the 24 that aren't close to zero, they agree on every sign, and their range is a median 31% of the largest size. They agree on the order of the charges' volumes.", "series_in_HSE06": {"hydrostatic_pressure": {"volume_change_%": [-1.5, 0.0, 1.5], "pressure_GPa": [1.77, 0.0, -1.64], "band_gap_eV": [2.007, 1.966, 1.925], "charge_+1": {"change_in_formation_energy_meV": [-177, 0, 163], "the_same_at_the_conduction_band_meV": [-135, 0, 122], "mean_distance_from_Zn_to_its_1_nearest_O_Å": [1.918, 1.93, 1.942], "mean_distance_from_an_empty_site_of_O_to_its_neighbours_Å": [1.532, 1.545, 1.559]}, "charge_0": {"change_in_formation_energy_meV": [-156, 0, 140], "mean_distance_from_Zn_to_its_1_nearest_O_Å": [1.99, 2.006, 2.02], "mean_distance_from_an_empty_site_of_O_to_its_neighbours_Å": [1.552, 1.568, 1.585]}, "charge_-1": {"change_in_formation_energy_meV": [-134, 0, 111], "mean_distance_from_Zn_to_its_1_nearest_O_Å": [2.057, 2.075, 2.088], "mean_distance_from_an_empty_site_of_O_to_its_neighbours_Å": [1.591, 1.615, 1.642]}, "(+1/0)_above_the_valence_band_eV": [1.398, 1.377, 1.354], "(0/-1)_above_the_valence_band_eV": [1.897, 1.875, 1.845]}, "biaxial_strain_on_(0 0 1)_unless_another_is_named": {"strain_%": [-2.0, -1.0, 0.0, 1.0, 2.0], "stress_GPa": [-1.04, -0.52, 0.0, 0.51, 1.02], "volume_change_per_unit_strain": 0.3, "band_gap_eV": [1.921, 1.945, 1.966, 1.904, 1.847], "rise_of_the_valence_top_beyond_its_mean_slope_meV": [54, 27, 0, 51, 96], "charge_+1": {"change_in_formation_energy_meV": [-10, -4, 0, 84, 161], "the_same_at_the_conduction_band_meV": [-55, -25, 0, 22, 42], "mean_distance_from_Zn_to_its_1_nearest_O_Å": [1.926, 1.927, 1.93, 1.932, 1.935], "mean_distance_from_an_empty_site_of_O_to_its_neighbours_Å": [1.54, 1.543, 1.545, 1.548, 1.551]}, "charge_0": {"plane": ["(0 1 0)", "(0 1 0)", null, "(0 0 1)", "(0 0 1)"], "change_in_formation_energy_meV": [-61, -30, 0, 28, 54], "mean_distance_from_Zn_to_its_1_nearest_O_Å": [2.003, 2.004, 2.006, 2.008, 2.011], "mean_distance_from_an_empty_site_of_O_to_its_neighbours_Å": [1.561, 1.566, 1.568, 1.572, 1.576]}, "charge_-1": {"plane": ["(0 1 0)", "(0 1 0)", null, "(0 0 1)", "(0 0 1)"], "change_in_formation_energy_meV": [-121, -61, 0, -38, -74], "mean_distance_from_Zn_to_its_1_nearest_O_Å": [2.055, 2.065, 2.075, 2.076, 2.072], "mean_distance_from_an_empty_site_of_O_to_its_neighbours_Å": [1.621, 1.618, 1.615, 1.623, 1.634]}, "(+1/0)_above_the_valence_band_eV": [1.326, 1.351, 1.377, 1.321, 1.27], "(0/-1)_above_the_valence_band_eV": [1.815, 1.844, 1.875, 1.809, 1.747]}, "uniaxial_stress_along_[1 1 0]_unless_another_is_named": {"strain_%": [-1.0, 0.0, 1.0], "stress_GPa": [-0.35, 0.0, 0.35], "volume_change_per_unit_strain": 0.1, "band_gap_eV": [1.945, 1.966, 1.945], "rise_of_the_valence_top_beyond_its_mean_slope_meV": [23, 0, 17], "charge_+1": {"direction": ["[1 1 0]", null, "[1 0 -1]"], "change_in_formation_energy_meV": [12, 0, 30], "the_same_at_the_conduction_band_meV": [-8, 0, 9], "mean_distance_from_Zn_to_its_1_nearest_O_Å": [1.928, 1.93, 1.929], "mean_distance_from_an_empty_site_of_O_to_its_neighbours_Å": [1.544, 1.545, 1.546]}, "charge_0": {"direction": ["[1 -1 0]", null, "[1 1 0]"], "change_in_formation_energy_meV": [-14, 0, 5], "mean_distance_from_Zn_to_its_1_nearest_O_Å": [2.006, 2.006, 2.009], "mean_distance_from_an_empty_site_of_O_to_its_neighbours_Å": [1.569, 1.568, 1.572]}, "charge_-1": {"direction": ["[1 -1 0]", null, "[1 1 0]"], "change_in_formation_energy_meV": [-44, 0, -28], "mean_distance_from_Zn_to_its_1_nearest_O_Å": [2.08, 2.075, 2.084], "mean_distance_from_an_empty_site_of_O_to_its_neighbours_Å": [1.613, 1.615, 1.62]}, "(+1/0)_above_the_valence_band_eV": [1.351, 1.377, 1.352], "(0/-1)_above_the_valence_band_eV": [1.845, 1.875, 1.842]}}, "run_times": ["HSE06 relaxation and search for lower states of the perfect supercell, in the DFT code (120 atoms): 37 s on one H200.", "HSE06 relaxation and search for lower states, in the DFT code, 3 runs (119 atoms): 47 to 56 s each on one H100.", "HSE06 relaxations and searches for lower states under strain of the perfect supercell, in the DFT code, 4 runs (120 atoms): 63 to 123 s each on one H200.", "HSE06 relaxations and searches for lower states under strain, in the DFT code, 3 runs (119 atoms): 230 to 342 s each on one H100.", "HSE06 relaxations and searches for lower states under strain of the perfect supercell, in the DFT code, 2 runs (120 atoms): 69 to 118 s each on one H100.", "DD-r²SCAN relaxation and search for lower states of the perfect supercell, in the DFT code (120 atoms): 50 s on one H100.", "DD-r²SCAN relaxation and search for lower states, in the DFT code, 3 runs (119 atoms): 57 to 122 s each on one H100.", "r²SCAN relaxation and search for lower states of the perfect supercell, in the DFT code (120 atoms): 319 s on 8 vCPUs (AMD EPYC).", "r²SCAN relaxation and search for lower states, in the DFT code, 3 runs (119 atoms): 429 to 873 s each on 8 vCPUs (AMD EPYC 9755)."]}